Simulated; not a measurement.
{"formula": "Y5Pd4Ge6", "space_group": "Immm", "property": "orbital make-up of the electronic states", "method": {"name": "r²SCAN, with Löwdin's projections of the states", "program": "our DFT code", "known_error": "In our tests on 61 crystals, our DFT code and VASP agreed within 0.05 eV on a centre and 1 point on a share nine times in ten, but another choice of orbitals often changes a share by 10 to 60% of itself, and typically moves a centre by 0.1 eV, or by 0.3 for an early metal's d and 0.7 for a metal's p."}, "notes": ["Our DFT code projects the states on free atoms' orbitals, made orthogonal by Löwdin's method, and our own script averages over energy, so counts and shares are approximate.", "A shell's centre is the mean energy of the middle 80% of its filled states, over all its element's atoms, and its marks are the means around their 10% and 90% points. Its count includes its share of the bonds, so a formally empty shell has one too.", "Energies are from the Fermi level, and states are counted down to −12 eV, or −17 for Y 4d, Ge 4s and Ge 4p. A shell may have gaps between its marks, so its centre is a mean and needn't be a level. Weight in a distant band can pull a mark far out, and the centre too.", "Densities of states are of both spins, and are converged to about 5%, except beside narrow peaks and in dips. Those at the Fermi level are averaged over about 0.1 eV, so beside a steep edge they take in its tail.", "The rest of the states lies in shells that aren't named, such as most elements' outer s, or in no orbital, as between the atoms. Most metals' empty p shells aren't projected on, so their neighbours' counts and shares take in part of that weight.", "The d shell of Y is wide enough to take in part of the neighbours' states, so its weight in the filled states and at the Fermi level can be too high."], "structure": {"cell": {"a": 4.223, "b": 9.933, "c": 14.096}, "sites": [["Y", "2a", 0, 0, 0], ["Y", "4h", 0, 0.1758, 0.5], ["Y", "4i", 0, 0, 0.2728], ["Pd", "8l", 0, 0.2667, 0.1682], ["Ge", "4j", 0.5, 0, 0.4109], ["Ge", "8l", 0, 0.3729, 0.3508]], "relaxed_in": "r²SCAN", "starting_structure": "a guess, made by putting other elements into another crystal's structure, and relaxing or resizing it with learned potentials"}, "values": {"filled_shells": {"Y 4d": {"electrons_per_atom": 2.1, "centre_eV": -2.62, "lower_mark_eV": -7.7, "upper_mark_eV": -0.6}, "Pd 4d": {"electrons_per_atom": 9.3, "centre_eV": -3.5, "lower_mark_eV": -4.7, "upper_mark_eV": -1.9}, "Ge 4s": {"electrons_per_atom": 1.3, "centre_eV": -9.08, "lower_mark_eV": -10.6, "upper_mark_eV": -4.6}, "Ge 4p": {"electrons_per_atom": 3.0, "centre_eV": -3.07, "lower_mark_eV": -5.7, "upper_mark_eV": -0.9}}, "states_at_the_fermi_level_per_eV_per_atom": 0.25, "mean_states_per_eV_per_atom_in_ranges_from_the_fermi_level": {"−1.5 to 0 eV": 0.47, "−0.3 to 0 eV": 0.21, "0 to 0.3 eV": 0.28, "0 to 1.5 eV": 0.37}, "shares_at_the_fermi_level_percent": {"Y 4d": 51, "Ge 4p": 27, "Pd 4d": 14, "Ge 4s": 2, "the rest": 6}, "states_at_the_fermi_level_per_eV_per_atom_of_its_element": {"Y 4d": 0.38, "Pd 4d": 0.13, "Ge 4s": 0.01, "Ge 4p": 0.17}}, "ground_state": {"method": "r²SCAN", "program": "our DFT code", "energy_above_hull_meV_per_atom": 0, "magnetic_order": "none"}, "notes_on_the_results": {"notes": ["Within 1.5 eV of the Fermi level the density of states, per eV and atom and averaged over about 0.1 eV, is highest (0.77) at the lower end of that range. Within 1.5 eV of the Fermi level it is lowest (0.19) at −0.15 eV."]}, "run_times": {"this_property": ["Our DFT code, r²SCAN single point with density of states (15 atoms, 9×9×9 k-mesh, 17×17×17 k-mesh for the density of states): 2.6 min on 16 vCPUs (AMD EPYC)."]}}